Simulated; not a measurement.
{"series": "Adsorption of the hydrogen halides on amorphous SiO₂ with 4.1 F per nm²", "what_changes": "the halogen", "about": "These values are gathered from the members' own records, and the series may have further members that aren't given here. A pair of members is compared in the methods that have both. The methods disagree on it if two put it in opposite orders, each by more than any stated margin, and it's otherwise too close to tell if one is within that margin. Signs are counted likewise. A percentage is null where the mean size is within the margin. Agreement between methods doesn't show that they're right.", "quantities": [{"quantity": "adsorption energy, in eV", "methods_and_checks": ["Plane-wave PAW DFT, with one adsorbate in a periodic slab's cell. A learned potential proposed the poses, r²SCAN+rVV10 relaxed the best, and the other functionals took its lowest structure, which they relaxed again on metals and left as it was elsewhere, so another form may be lower in them. Each value is for the lowest structure found in which the adsorbate stays whole, counted from the clean slab and the free adsorbate, and is negative for binding. A member that reacted in every start, or in effect in its lowest structure, is missing. Reactions weren't searched for and no barrier was calculated, so a member with no remark on a lower product may be only metastable too. Members can also differ in their cell, as each one's coverage shows, and unlike surfaces in their slab's thickness and in how fully they're ended."], "members": [{"member": "HF", "note": "0.7 per nm²; hydrogen-bonded, reaching below the outermost atoms; counted from a metastable form of the clean slab; its class is unchecked against measurements", "r²SCAN+rVV10": -0.41, "rev-vdW-DF2": -0.33, "RPBE-D3": -0.26, "HSE06-D3": -0.31, "ωB97M-V": -0.36}, {"member": "HCl", "note": "0.7 per nm²; hydrogen-bonded, reaching below the outermost atoms; counted from a metastable form of the clean slab; its class is unchecked against measurements", "r²SCAN+rVV10": -0.28, "rev-vdW-DF2": -0.26, "RPBE-D3": -0.26, "HSE06-D3": -0.31, "ωB97M-V": -0.28}, {"member": "HBr", "note": "0.7 per nm²; no bond to the surface, reaching below the outermost atoms; counted from a metastable form of the clean slab; its class is unchecked against measurements", "r²SCAN+rVV10": -0.3, "rev-vdW-DF2": -0.26, "RPBE-D3": -0.28, "HSE06-D3": -0.36, "ωB97M-V": -0.3}], "agreement": {"margin": 0.05, "all methods": {"on_each_member's_sign": {"agree": 3, "disagree": 0}, "on_each_pair's_order": {"agree": 0, "disagree": 0, "too_close_to_tell": 3}}, "rev-vdW-DF2 against r²SCAN+rVV10": {"on_each_member's_sign": {"agree": 3, "disagree": 0}, "on_each_pair's_order": {"agree": 2, "disagree": 0, "too_close_to_tell": 1}, "mean_difference": 0.0467, "mean_absolute_difference_as_percent_of_the_mean_size": 14.1, "mean_absolute_difference_in_changes_between_members_as_percent_of_their_mean_size": 46.2}, "RPBE-D3 against r²SCAN+rVV10": {"on_each_member's_sign": {"agree": 3, "disagree": 0}, "on_each_pair's_order": {"agree": 0, "disagree": 0, "too_close_to_tell": 3}, "mean_difference": 0.0633, "mean_absolute_difference_as_percent_of_the_mean_size": 19.2, "mean_absolute_difference_in_changes_between_members_as_percent_of_their_mean_size": 100.0}, "HSE06-D3 against r²SCAN+rVV10": {"on_each_member's_sign": {"agree": 3, "disagree": 0}, "on_each_pair's_order": {"agree": 0, "disagree": 0, "too_close_to_tell": 3}, "mean_difference": 0.00333, "mean_absolute_difference_as_percent_of_the_mean_size": 19.2, "mean_absolute_difference_in_changes_between_members_as_percent_of_their_mean_size": 123.1}, "ωB97M-V against r²SCAN+rVV10": {"on_each_member's_sign": {"agree": 3, "disagree": 0}, "on_each_pair's_order": {"agree": 2, "disagree": 0, "too_close_to_tell": 1}, "mean_difference": 0.0167, "mean_absolute_difference_as_percent_of_the_mean_size": 5.1, "mean_absolute_difference_in_changes_between_members_as_percent_of_their_mean_size": 38.5}}}]}